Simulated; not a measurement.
{"property": "nucleation of a metal on a surface: a small cluster, flat against heaped", "metal": "Fe", "atoms": 4, "substrate": "monolayer MoTe₂", "series": ["Fe clusters on monolayer MoTe₂, by the number of atoms", "Clusters of 4 atoms on monolayer MoTe₂, by the metal", "Clusters of 4 Fe atoms, by the substrate"], "slab": "It's one free-standing layer. Its cell has 48 atoms.", "method": "Plane-wave PAW DFT in our DFT code, with a dipole correction, a 2×2 k-mesh and 0.03 eV of Gaussian smearing, from which the energies are extrapolated to none. r²SCAN+rVV10 (cutoff 510 eV) chose the structures. PBEsol (420 eV) and rev-vdW-DF2 (420 eV) relaxed those again wherever they give a value, with no wider search. Each of these has its own lattice constant. HSE06+D3(BJ) (420 eV) gives single points on r²SCAN+rVV10's structures. r²SCAN+rVV10 in VASP (600 eV) gives single points on r²SCAN+rVV10's structures, for which two starts of the spins were tried. In our DFT code each final energy had a search for lower electronic states with collinear spins, which doesn't try every magnetic order. There is no spin–orbit, zero-point or thermal term, and no vibrations were calculated. The free atom is in each method's lowest state, which needn't be the real atom's.", "search": "The learned potentials PET-MAD-S v1.6.0 and PET-OMat-S v1.0.0 (with D3) and a third one relaxed 522 random, grown and altered starts, some of them as deep as the lone adatom, and any that split or came within 4.3 Å of its periodic image was dropped. r²SCAN+rVV10 at 450 eV on a 1×1 k-mesh shifted off Γ began to relax 23 of their low structures, and went on with 8, of which 4 had the full settings. A potential also chose some of the relaxations' steps, but every structure here ends on DFT's own forces (at most 0.06 eV/Å, or 0.08 in the other relaxed methods).", "definitions": "A cluster is heaped if an atom sits on top of others, or stands over 1.2 Å above one and clearly further from the slab, so an upright one counts. Any other is called flat, and can be tilted, puckered or even three-dimensional. Either may be a saddle. One under which a bond of the slab has parted counts apart, as reacted. Reactions, alloying and defects weren't searched for. But for their difference, the energies are of the lower of flat and heaped, and a positive binding is a gain.", "known_errors": "This method missed our own marks against measurements. In r²SCAN+rVV10, dimers' binding on metals had a median error of 47% (0.09 eV; always guessing the measured median gives 34%), too strong in 6 of 14, with the right sign in 10 of 11 changes over 0.1 eV. Lone atoms' binding, nearly all on metals, had a median error of 26% (0.53 eV; always guessing the measured median gives 15%), too strong in 21 of 26, with the right sign in 48 of 62 changes over 0.1 eV. Whether the flat cluster of six is the lower gave the observed wetting in 50 of 59 pairs, and wrongly said 'wets' in 9 and 'does not wet' in 0, while guessing that metals alone are wetted gets 50. No nitride, silica or passivated face was among these. A search of twice the effort from another seed, on 25 random pairs of this sort, ended over 0.1 eV lower for 8 of 129 structures and as much higher for 1 (by at most 1.2 eV, or 11% of that one's binding against free atoms). It found 6 forms that the first hadn't, and missed 3. With a denser mesh (and a metal one layer thicker) or a wider sheet, the binding per atom of 12 clusters of four against free atoms moved by at most 0.09 eV (2%). Heaped less flat moved by at most 0.11 eV (10% of its mean size), but for one case whose new search missed the lowest heap, by 2.0 eV.", "doubts": ["Some of these results are doubtful; see the notes after them."], "note": "Its flat form's atoms differ in height by 1.4 Å, so that form isn't a level layer.", "energies_eV": {"heaped less flat, for the whole cluster (positive if flat is lower)": {"r²SCAN+rVV10": -0.13, "HSE06+D3(BJ)": 0.39}, "binding per atom, against lone adatoms": {"r²SCAN+rVV10": -0.95, "PBEsol": -0.99, "rev-vdW-DF2": -0.88, "HSE06+D3(BJ)": -0.83}, "binding of the last atom, against a lone adatom": {"r²SCAN+rVV10": -1.2, "PBEsol": -1.58, "rev-vdW-DF2": -1.23}, "energy per atom over the bulk metal": {"r²SCAN+rVV10": 2.37, "PBEsol": 2.33, "rev-vdW-DF2": 2.2}, "binding per atom, against free atoms": {"r²SCAN+rVV10": 2.51, "PBEsol": 3.33, "rev-vdW-DF2": 2.83, "HSE06+D3(BJ)": 1.8}, "binding against two clusters, of 2 and 2 atoms": {"r²SCAN+rVV10": 0.38, "PBEsol": 0.35, "rev-vdW-DF2": 0.54, "HSE06+D3(BJ)": 0.35}}, "agreement_on_the_sign": {"heaped less flat, for the whole cluster (positive if flat is lower)": "the methods disagree", "binding per atom, against lone adatoms": "all 4 methods agree"}, "changes_of_form": ["In PBEsol the flat cluster became heaped.", "In rev-vdW-DF2 the flat cluster became heaped.", "In r²SCAN+rVV10 in VASP the flat cluster gave no value.", "In r²SCAN+rVV10 in VASP the heaped cluster gave no value."], "reacted_over_the_lowest_intact_in_r²SCAN+rVV10_eV": -4.92, "structures_in_r²SCAN+rVV10": {"surface_cell_ang": [[14.16, 0.0], [7.08, 12.26]], "flat": {"shape": "three-dimensional", "raised_atoms": 0, "distances_between_neighbours_ang": [2.23, 2.34, 2.34, 2.35, 2.38], "each_atom's_nearest_in_the_slab_ang": ["Te 2.50, Te 2.53, Te 2.55", "Te 2.84, Te 2.91", "Te 2.60, Te 2.65, Te 2.71", "Te 2.78"], "heights_over_the_clean_slab's_highest_atom_but_H_ang": [1.37, 2.19, 1.65, 2.81], "largest_move_of_a_slab_atom_but_H_ang": 0.16, "bader_charge_e": 0.74, "atoms'_Hirshfeld_moments_muB": [2.6, 3.0, 3.0, 3.4], "moment_of_the_cell_muB": 12.0, "highest_filled_and_lowest_empty_level_on_the_mesh_from_the_vacuum_eV": [-4.06, -3.72], "binding_within_the_cluster_lifted_off_and_frozen_eV": 6.67, "binding_of_that_frozen_cluster_to_the_slab_eV": 3.24, "distance_to_its_periodic_image_ang": 10.6, "atoms_from_its_middle_ang": ["Fe 1.03 1.42 -0.64", "Fe -1.02 0.64 0.19", "Fe -0.84 -1.64 -0.35", "Fe 0.84 -0.42 0.80"], "nearest_slab_atoms_ang": ["Te 1.14 -0.71 -1.95", "Te -0.84 2.52 -1.93", "Te 2.90 2.52 -1.97", "Te -2.57 -0.56 -1.97", "Te -0.74 -3.73 -1.99", "Mo 1.02 1.47 -3.72", "Mo -0.78 -1.62 -3.75"]}, "heaped": {"shape": "three-dimensional", "raised_atoms": 1, "distances_between_neighbours_ang": [2.27, 2.28, 2.32, 2.33, 2.34, 2.35], "each_atom's_nearest_in_the_slab_ang": ["Te 2.53, Te 2.55, Te 2.55", "Te 3.99", "Te 2.58", "Te 2.70, Te 2.97"], "heights_over_the_clean_slab's_highest_atom_but_H_ang": [1.32, 3.57, 2.52, 2.2], "largest_move_of_a_slab_atom_but_H_ang": 0.17, "bader_charge_e": 0.59, "atoms'_Hirshfeld_moments_muB": [2.3, 3.3, 3.0, 3.1], "moment_of_the_cell_muB": 12.0, "highest_filled_and_lowest_empty_level_on_the_mesh_from_the_vacuum_eV": [-3.67, -3.38], "binding_within_the_cluster_lifted_off_and_frozen_eV": 7.62, "binding_of_that_frozen_cluster_to_the_slab_eV": 2.43, "distance_to_its_periodic_image_ang": 12.0, "atoms_from_its_middle_ang": ["Fe 0.81 0.34 -1.08", "Fe 0.81 -0.02 1.17", "Fe -1.00 0.98 0.12", "Fe -0.61 -1.29 -0.20"], "nearest_slab_atoms_ang": ["Te 0.88 -1.83 -2.39", "Te -1.03 1.48 -2.42", "Te 2.74 1.43 -2.33", "Te -2.65 -1.69 -2.33", "Mo 0.89 0.37 -4.08"]}, "reacted": {"shape": "planar", "distances_between_neighbours_ang": [2.62, 2.71, 2.74, 2.91], "each_atom's_nearest_in_the_slab_ang": ["Te 2.63, Mo 2.66, Mo 2.70, Te 2.71, Mo 2.73, Te 2.74", "Mo 2.41, Te 2.50, Mo 2.54, Te 2.60, Te 2.70, Te 2.75", "Te 2.64, Te 2.66, Mo 2.72, Te 2.73, Mo 2.78, Te 2.81", "Mo 2.41, Mo 2.49, Te 2.49, Te 2.58, Mo 2.70, Te 2.72"], "heights_over_the_clean_slab's_highest_atom_but_H_ang": [-2.86, -2.88, -2.55, -2.76], "slab_bonds_parted": {"Mo–Te": 6}, "largest_move_of_a_slab_atom_but_H_ang": 1.63, "bader_charge_e": 1.17, "atoms'_Hirshfeld_moments_muB": [2.8, 2.4, 2.7, 2.3], "moment_of_the_cell_muB": 10.0, "highest_filled_and_lowest_empty_level_on_the_mesh_from_the_vacuum_eV": [-4.66, -4.44], "distance_to_its_periodic_image_ang": 8.5, "atoms_from_its_middle_ang": ["Fe -0.32 -0.52 -0.09", "Fe -1.72 1.84 -0.12", "Fe 0.96 1.74 0.21", "Fe 1.09 -3.06 0.00"], "nearest_slab_atoms_ang": ["Mo 3.17 -3.16 1.21", "Mo -0.75 3.66 1.13", "Mo -1.13 -2.81 1.10", "Te 1.19 -1.55 -1.98", "Te -0.35 1.27 -2.13", "Mo -2.68 -0.17 1.10", "Te -0.64 -4.82 -0.76", "Te -4.16 1.22 -0.78", "Te -0.61 1.18 2.26", "Te 3.27 1.48 -1.08", "Mo 2.37 -0.71 0.33", "Te 1.11 -1.85 2.44", "Te -2.54 -1.87 -0.98", "Te -2.36 4.40 -0.89", "Mo 3.07 3.42 0.91", "Te 3.01 -4.89 -0.84", "Te 1.14 4.38 -0.75", "Te 2.81 1.15 2.37", "Mo 1.29 -5.83 1.03", "Mo -4.03 3.37 1.01"]}}, "states_in_HSE06+D3(BJ)": {"flat": {"moment_of_the_cell_muB": 12.0, "highest_filled_and_lowest_empty_level_on_the_mesh_from_the_vacuum_eV": [-4.02, -3.48]}, "heaped": {"moment_of_the_cell_muB": 12.0, "highest_filled_and_lowest_empty_level_on_the_mesh_from_the_vacuum_eV": [-3.59, -3.12]}, "clean slab": {"band_edges_from_the_vacuum_on_a_3x3_mesh_through_Gamma_eV": [-5.21, -3.7]}, "D3's_part_of_heaped_less_flat_which_can_jump_with_coordination_eV": 0.39}, "lone_adatom": {"binding_against_the_free_atom_eV": {"r²SCAN+rVV10": 3.46, "PBEsol": 4.31, "rev-vdW-DF2": 3.71, "HSE06+D3(BJ)": 2.64}, "in_r²SCAN+rVV10": {"each_atom's_nearest_in_the_slab_ang": ["Mo 2.38, Mo 2.38, Mo 2.38, Te 2.69, Te 2.69, Te 2.69"], "heights_over_the_clean_slab's_highest_atom_but_H_ang": [-1.79], "largest_move_of_a_slab_atom_but_H_ang": 0.34, "bader_charge_e": 0.18, "atoms'_Hirshfeld_moments_muB": [2.0], "moment_of_the_cell_muB": 2.0, "highest_filled_and_lowest_empty_level_on_the_mesh_from_the_vacuum_eV": [-4.36, -3.99]}}, "free_atom's_unpaired_electrons": {"r²SCAN+rVV10": 4.0, "PBEsol": 4.0, "rev-vdW-DF2": 4.0, "HSE06+D3(BJ)": 4.0, "r²SCAN+rVV10 in VASP": 4.0}, "bulk_metal_cohesive_energy_eV": {"r²SCAN+rVV10": 4.88, "PBEsol": 5.66, "rev-vdW-DF2": 5.03}, "clean_slab_in_r²SCAN+rVV10": {"band_edges_from_the_vacuum_on_a_3x3_mesh_through_Gamma_eV": [-5.07, -3.9]}, "other_runs": "Those of the lone adatom, the clean slab and the other references are in this pair's record of two atoms, and each smaller cluster's in its own.", "notes_on_the_results": {"doubts": ["The lone adatom lies 1.8 Å below the slab's highest atom but H, and so in the surface or a hollow of it.", "An atom of the heaped cluster of 3 lies 2.5 Å below the slab's highest atom but H, and so in the surface or a hollow of it.", "In r²SCAN+rVV10 the lone adatom has sunk into the surface, while 4 of the 4 atoms of the cluster that the energies use lie over 1.5 Å higher. So its bindings against lone adatoms include the cost of bringing those up, and don't say how atoms bind when they meet on top of the surface.", "With 2, 3 and 4 Fe a reacted structure lies lower in r²SCAN+rVV10, so the intact ones that the energies use are only metastable.", "The program questioned the state or energy of the flat cluster in HSE06+D3(BJ) (dispersion_reference_change, unconfirmed_state) and the heaped cluster in HSE06+D3(BJ) (unconfirmed_state)."]}, "run_times": ["relaxations with a learned potential, and not DFT, 5 runs (52 atoms): 1 to 15 s each on one shared H100.", "search for a cluster's structures on the learned potential PET-MAD-S v1.6.0 (52 atoms): 177 s on 8 vCPUs (Intel Xeon).", "search for a cluster's structures on the learned potential PET-OMat-S v1.0.0 (52 atoms): 208 s on 8 vCPUs (Intel Xeon).", "r²SCAN+rVV10 points of a first look at a cluster, in our DFT code, 9 runs (52 atoms): 12 to 15 s each on one H100.", "r²SCAN+rVV10 points of a first look at a cluster (first steps chosen on PET-MAD-S v1.6.0, corrected to them), in our DFT code, 10 runs (52 atoms): 19 to 27 s each on one H100.", "r²SCAN+rVV10 points of a first look at a cluster (first steps chosen on PET-OMat-S v1.0.0, corrected to them), in our DFT code, 4 runs (52 atoms): 17 to 22 s each on one H100.", "r²SCAN+rVV10 points that relax a cluster (first steps chosen on PET-OMat-S v1.0.0, corrected to them), in our DFT code, 3 runs (52 atoms): 17 to 25 s each on one H100.", "r²SCAN+rVV10 points that relax a cluster, in our DFT code, 3 runs (52 atoms): 10 to 49 s each on one H100.", "r²SCAN+rVV10 points that relax a cluster (first steps chosen on PET-MAD-S v1.6.0, corrected to them), in our DFT code, 2 runs (52 atoms): 21 to 28 s each on one H100.", "r²SCAN+rVV10 points that relax a cluster, with the search for lower states (first steps chosen on PET-OMat-S v1.0.0, corrected to them), in our DFT code, 2 runs (52 atoms): 46 to 80 s each on one H100.", "r²SCAN+rVV10 points that relax a cluster, with the search for lower states, in our DFT code (52 atoms): 67 s on one H100.", "r²SCAN+rVV10 points that relax a cluster, with the search for lower states (first steps chosen on PET-MAD-S v1.6.0, corrected to them), in our DFT code (52 atoms): 68 s on one H100.", "search for a cluster's structures at the lone adatom's depth, on the learned potential PET-MAD-S v1.6.0, 2 runs (52 atoms): 104 to 122 s each on 16 vCPUs (AMD EPYC, Intel Xeon).", "search for a cluster's structures at the lone adatom's depth, on the learned potential PET-OMat-S v1.0.0, 2 runs (52 atoms): 103 to 104 s each on 16 vCPUs (Intel Xeon).", "PBEsol points that relax a cluster, with the search for lower states (first steps chosen on PET-OMat-S v1.0.0, corrected to them), in our DFT code (52 atoms): 61 s on one H100.", "rev-vdW-DF2 points that relax a cluster, with the search for lower states (first steps chosen on PET-OMat-S v1.0.0, corrected to them), in our DFT code (52 atoms): 63 s on one H100.", "HSE06+D3(BJ) single point of a cluster on its slab, with the search for lower states, in our DFT code, 2 runs (52 atoms): 288 to 311 s each on one H100.", "r²SCAN+rVV10 single points of a cluster lifted off its slab, with the search for lower states, in our DFT code, 2 runs (4 atoms): 20 to 23 s each on one H100.", "PBEsol points that relax a cluster, with the search for lower states, in our DFT code (52 atoms): 33 s on one H100.", "rev-vdW-DF2 points that relax a cluster, with the search for lower states, in our DFT code (52 atoms): 44 s on one H100."]}